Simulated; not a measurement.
{"series": "Adsorption of NH2 on layered materials", "what_changes": "the material", "about": "These values are gathered from the members' own records, and the series may have further members that aren't given here. A pair of members is compared in the methods that have both. The methods disagree on it if two put it in opposite orders, each by more than any stated margin, and it's otherwise too close to tell if one is within that margin. Signs are counted likewise. A percentage is null where the mean size is within the margin. Agreement between methods doesn't show that they're right.", "quantities": [{"quantity": "adsorption energy, in eV", "methods_and_checks": ["Plane-wave PAW DFT, with one adsorbate in a periodic slab's cell. A learned potential proposed the poses, r²SCAN+rVV10 relaxed the best, and the other functionals took its lowest structure, which they relaxed again on metals and left as it was elsewhere, so another form may be lower in them. Each value is for the lowest structure found in which the adsorbate stays whole, counted from the clean slab and the free adsorbate, and is negative for binding. A member that reacted in every start, or in effect in its lowest structure, is missing. Reactions weren't searched for and no barrier was calculated, so a member with no remark on a lower product may be only metastable too. Members can also differ in their cell, as each one's coverage shows, and unlike surfaces in their slab's thickness and in how fully they're ended."], "members": [{"member": "a free sheet of graphene", "note": "0.8 per nm²; N bonded to the surface's C at 1.51 Å; its class is unchecked against measurements", "r²SCAN+rVV10": -0.16, "rev-vdW-DF2": -0.38, "RPBE-D3": -0.17}, {"member": "graphite(0001)", "note": "0.8 per nm²; no bond to the surface; its class is unchecked against measurements", "r²SCAN+rVV10": -0.16, "rev-vdW-DF2": -0.16, "RPBE-D3": -0.15}, {"member": "a free monolayer of h-BN", "note": "0.7 per nm²; no bond to the surface; its class is unchecked against measurements", "r²SCAN+rVV10": -0.16, "rev-vdW-DF2": -0.16, "RPBE-D3": -0.15, "HSE06-D3": -0.13, "ωB97M-V": -0.15}, {"member": "a free monolayer of MoS₂", "note": "0.7 per nm²; no bond to the surface; its class is unchecked against measurements", "r²SCAN+rVV10": -0.18, "rev-vdW-DF2": -0.23, "RPBE-D3": -0.19, "HSE06-D3": -0.2, "ωB97M-V": -0.17}, {"member": "a free monolayer of MoSe₂", "note": "0.7 per nm²; no bond to the surface; its class is unchecked against measurements", "r²SCAN+rVV10": -0.21, "rev-vdW-DF2": -0.28, "RPBE-D3": -0.24, "HSE06-D3": -0.23, "ωB97M-V": -0.17}, {"member": "a free monolayer of WS₂", "note": "0.7 per nm²; no bond to the surface; its class is unchecked against measurements", "r²SCAN+rVV10": -0.18, "rev-vdW-DF2": -0.21, "RPBE-D3": -0.19, "HSE06-D3": -0.2, "ωB97M-V": -0.17}, {"member": "a free monolayer of WSe₂", "note": "0.7 per nm²; no bond to the surface; its class is unchecked against measurements", "r²SCAN+rVV10": -0.2, "rev-vdW-DF2": -0.26, "RPBE-D3": -0.24, "HSE06-D3": -0.23, "ωB97M-V": -0.18}], "agreement": {"margin": 0.05, "all methods": {"on_each_member's_sign": {"agree": 7, "disagree": 0}, "on_each_pair's_order": {"agree": 0, "disagree": 2, "too_close_to_tell": 19}}, "rev-vdW-DF2 against r²SCAN+rVV10": {"on_each_member's_sign": {"agree": 7, "disagree": 0}, "on_each_pair's_order": {"agree": 0, "disagree": 0, "too_close_to_tell": 21}, "mean_difference": -0.0614, "mean_absolute_difference_as_percent_of_the_mean_size": 34.4, "mean_absolute_difference_in_changes_between_members_as_percent_of_their_mean_size": null}, "RPBE-D3 against r²SCAN+rVV10": {"on_each_member's_sign": {"agree": 7, "disagree": 0}, "on_each_pair's_order": {"agree": 0, "disagree": 0, "too_close_to_tell": 21}, "mean_difference": -0.0114, "mean_absolute_difference_as_percent_of_the_mean_size": 9.6, "mean_absolute_difference_in_changes_between_members_as_percent_of_their_mean_size": null}, "HSE06-D3 against r²SCAN+rVV10": {"on_each_member's_sign": {"agree": 5, "disagree": 0}, "on_each_pair's_order": {"agree": 0, "disagree": 0, "too_close_to_tell": 10}, "mean_difference": -0.012, "mean_absolute_difference_as_percent_of_the_mean_size": 12.9, "mean_absolute_difference_in_changes_between_members_as_percent_of_their_mean_size": null}, "ωB97M-V against r²SCAN+rVV10": {"on_each_member's_sign": {"agree": 5, "disagree": 0}, "on_each_pair's_order": {"agree": 0, "disagree": 0, "too_close_to_tell": 10}, "mean_difference": 0.018, "mean_absolute_difference_as_percent_of_the_mean_size": 9.7, "mean_absolute_difference_in_changes_between_members_as_percent_of_their_mean_size": null}}}]}